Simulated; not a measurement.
{"formula": "La2CoGa10", "space_group": "I4/mmm", "property": "plasma frequency and Fermi velocity", "method": {"name": "r²SCAN", "program": "The DFT code and BoltzTraP2 26.3.1", "known_error": "In our tests on 28 metals, its plasma frequencies missed the measured ones by 13% in the median and were mostly too high, most of all in the magnets Fe and FeSn, at 1.7 and 2.6 times the measured."}, "notes": ["BoltzTraP2 interpolated the bands from 1380 irreducible k-points. The sums over the Fermi surface are at 300 K, without spin–orbit coupling. The plasma frequency is Drude's, unscreened. All electrons are taken to have one mean free path λ, which isn't calculated. Correlations that make electrons heavier are left out."], "values": {"plasma_frequency_eV": 3.46, "rms_fermi_velocity_1e5_m_per_s": 5.63, "resistivity_times_mean_free_path_1e-16_ohm_m2": 25.3, "lowest_plasma_frequency_eV": 2.47, "highest_plasma_frequency_eV": 3.86, "resistivity_times_mean_free_path_along_best_axis_1e-16_ohm_m2": 21.0, "resistivity_times_mean_free_path_along_worst_axis_1e-16_ohm_m2": 42.3}, "structure": {"cell": {"a": 4.297, "c": 26.549}, "sites": [["La", "4e", 0, 0, 0.1413], ["Co", "2a", 0, 0, 0], ["Ga", "4d", 0, 0.5, 0.25], ["Ga", "4e", 0, 0, 0.304], ["Ga", "4e", 0, 0, 0.3961], ["Ga", "8g", 0, 0.5, 0.0472]], "relaxed_in": "r²SCAN", "starting_structure": "a guess, made by putting other elements into another crystal's structure, and relaxing or resizing it with learned potentials"}, "ground_state": {"method": "r²SCAN", "program": "dft", "energy_above_hull_meV_per_atom": 0, "magnetic_order": "none"}, "notes_on_the_results": {"notes": ["The plasma frequency is 3.86 eV in the ab plane and 2.47 along c, with a root mean square of 3.46. On their own k-mesh, these sums have 0.27 states per eV and atom at the Fermi level.", "The resistivity times λ is 21.0 × 10⁻¹⁶ Ω m² in the ab plane and 42.3 along c, with a harmonic mean of 25.3."]}, "run_times": {"this_property": ["r²SCAN single point with band energies (13 atoms, 243 k-points, bands at 40 k-points): 24 s on 4 vCPUs (AMD EPYC).", "r²SCAN single point with band energies, 8 runs (13 atoms, 243 k-points): from 15 s (bands at 108 k-points) to 61 s (bands at 1,380 k-points) on 16 vCPUs (AMD EPYC), summing to 4.2 min.", "BoltzTraP2, band interpolation and Boltzmann transport, 5 runs (13 atoms): from 3 s (6 bands, 40 irreducible k-points) to 17 s (7 bands, 1,380 irreducible k-points) on 4 vCPUs (AMD EPYC), summing to 34 s.", "Together these used 71 vCPU-minutes."]}}